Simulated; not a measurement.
{"subject": "Diffusion of B along the coincidence interface of Cu(111) with N-terminated WC-type TaN(0001)", "series": ["Solutes and the host's own atoms diffusing along the coincidence interface of Cu(111) with N-terminated WC-type TaN(0001), in which the moving element changes", "Diffusion of B along interfaces of Cu (fcc), in which the liner or cap changes"], "method": "Plane-wave PAW r²SCAN, at a cutoff of 510 eV, with no spin–orbit coupling, zero-point energy, tunnelling or entropy. The periodic cell has 147 sites and one defect, 8.8 Å from its images. Its size is fixed, as are the atoms at its second interface, 14.0 Å away through the Cu and 9.9 Å on the other side. The perfect crystal's cell has 108 sites, and meshes that are about as dense. A learned potential proposed the defect's forms and the hops between them, some of several atoms at once, from 4.5 Å into the Cu, where heights are negative, to 1.0 Å beyond the interface. The guest wasn't tried on the sites of the TaN or inside that, where it may lie lower. An optimiser of ours then relaxed on r²SCAN's forces the forms that might be lowest, and the forms and saddles of the lowest routes, aiming at 0.03 eV/Å, on 6 k-points and with a Gaussian smearing of 0.25 eV. Those runs had no spin. Hops in which atoms pass from site to site in a ring round the cell were left out. Each relaxed hop was traced from end to end, in steps that move no atom by more than about 1 Å, so a short one may have no points but its ends and its top. No frequencies were calculated. Each energy is a single point on 35 k-points, with a search for lower electronic states, extrapolated from a smearing of 0.15 eV. There the program solves a few k-points and interpolates to the rest, and the search's trials take a coarser mesh. The other methods are such single points on r²SCAN's deciding structures, on 35 k-points, scaled to their own volume of Cu: PBEsol (480 eV, lengths × 0.9964) and RPBE (480 eV, lengths × 1.0269). Lengths, charges and moments are r²SCAN's. A route is a chain of hops that carries B on without end, at least partly along the named direction, and its migration barrier is its highest point over that defect's lowest form. Each activation energy counts from the lowest state in its own cell, so where the interface binds the mover it can have a higher one than the crystal and still carry more. An activation energy adds the cost of forming that defect from the lowest state of B in the same cell, with the host's atoms taken from or given to the perfect crystal. B was made to travel only as an interstitial.", "known_errors": "In random cases without a gap, a second search, twice as hard and on another potential, changed the easiest direction's value by 0.03 eV on average (2% of the mean value), and by over 0.1 eV in 4 of 32, and the other direction's by 0.02 eV on average (1% of the mean value), and by over 0.1 eV in 3 of 32. In tests, mostly of metals' grain boundaries, a new search in a cell of about twice the area changed the easiest direction's value by 0.15 eV on average (8% of the mean value), and by over 0.1 eV in 7 of 12, and the other direction's by 0.13 eV on average (6% of the mean value), and by over 0.1 eV in 3 of 11. One ordered boundary or interface at 0 K isn't a real one, which is more disordered and has many routes.", "lab_check": "This sort missed its lab check, of activation energies along wires' interfaces. Differences between liners or caps were off by 0.39 eV, or 128% of their measured size. Real liners and caps are often amorphous, and ours are crystals.", "clean_interface": {"method": "r²SCAN", "surface_cells_of_wire_and_partner": [4, 3], "angle_between_their_shortest_lattice_vectors_deg": 30.0, "wire_strain_percent": 0, "partner_principal_strains_percent": [-0.6, -0.6], "wire_thickness_A": 14.0, "partner_thickness_A": 9.9, "wire_atoms_in_a_full_layer": 12, "wire_atoms_added_at_the_interface": 0, "wires_outer_layers": [{"atoms": 12, "spacing_from_the_partners_first_layer_A": 1.65}], "pairs_across_the_interface": {"Cu-N": {"shortest_A": 1.88, "within_2.44_A": {"pairs_per_nm2": 31.6, "mean_A": 2.1}}, "Cu-Ta": {"shortest_A": 2.92, "within_3.62_A": {"pairs_per_nm2": 40.6, "mean_A": 3.34}}}, "work_of_parting_one_layer_within_the_wire_J_m2": 3.32, "found_by": "learned potentials' searches over translations and the number of the wire's atoms, with the lowest forms relaxed in r²SCAN. The orientation and termination were chosen, and the interface was kept sharp."}, "in_the_perfect_crystal": [{"defect": "B on a site", "searched": {"PET-MAD": {"starts": 5, "forms": 2}, "r²SCAN": {"forms": 2}}, "forms": [{"form": "A", "B": {"neighbours_A": {"Cu": [2.41, 2.41, 2.43, 2.44, 2.44, 2.46, 2.47, 2.49, 2.49, 2.5, 2.52, 2.53]}, "next_atom_beyond_those_A": 3.53, "Voronoi_volume_A3": 10.6, "from_the_nearest_Cu_site_A": 0.07, "Bader_charge_e": -0.37}, "over_the_lowest_form_eV": {"r²SCAN": 0.0}}], "lowest_form_over_the_lowest_state_of_B_here_eV": {"r²SCAN": 0.14, "PBEsol": 0.09, "RPBE": 0.42}}, {"defect": "B as an interstitial", "searched": {"PET-MAD": {"starts": 19, "forms": 1, "paths": 3}, "r²SCAN": {"forms": 1, "paths": 1}}, "forms": [{"form": "A", "B": {"neighbours_A": {"Cu": [1.94, 1.94, 1.94, 1.94, 1.94, 1.94]}, "next_atom_beyond_those_A": 3.11, "Voronoi_volume_A3": 7.3, "Bader_charge_e": -0.24}, "over_the_lowest_form_eV": {"r²SCAN": 0.0}}], "lowest_form_over_the_lowest_state_of_B_here_eV": {"r²SCAN": 0.0, "PBEsol": 0.0, "RPBE": 0.0}, "main_hops": [{"hop": 1, "between_forms": ["A", "A"], "atoms_that_move_A": [["B", 2.53]], "B_at_the_top": {"neighbours_A": {"Cu": [1.82, 1.82, 2.11, 2.11, 2.12, 2.12]}, "next_atom_beyond_those_A": 2.83, "Voronoi_volume_A3": 8.0, "Bader_charge_e": -0.16}, "top_over_its_two_ends_eV": {"r²SCAN": [0.96, 0.96]}, "top_over_the_lowest_form_eV": {"r²SCAN": 0.96}}], "lowest_route_in_any_direction": {"hops_in_a_repeat": 1, "repeat_A": 2.53, "highest_hop": 1, "migration_barrier_eV": {"r²SCAN": 0.96, "PBEsol": 0.98, "RPBE": 0.88}}}], "at_the_interface": [{"defect": "B on a site", "searched": {"PET-MAD": {"starts": 20, "forms": 5}, "r²SCAN": {"forms": 2}}, "forms": [{"form": "A", "B": {"height_A": 0.46, "neighbours_A": {"N": [1.5, 1.5, 1.54]}, "next_atom_beyond_those_A": 2.38, "Voronoi_volume_A3": 7.9, "from_the_nearest_Cu_site_A": 1.5, "Bader_charge_e": 2.01}, "over_the_lowest_form_eV": {"r²SCAN": 0.0}}, {"form": "B", "B": {"height_A": -0.74, "neighbours_A": {"N": [1.43]}, "next_atom_beyond_those_A": 2.39, "Voronoi_volume_A3": 9.1, "from_the_nearest_Cu_site_A": 0.24, "Bader_charge_e": 0.67}, "over_the_lowest_form_eV": {"r²SCAN": 0.18}}], "lowest_form_over_the_lowest_state_of_B_here_eV": {"r²SCAN": 0.0, "PBEsol": 0.0, "RPBE": 0.0}}, {"defect": "B as an interstitial", "searched": {"PET-MAD": {"starts": 85, "forms": 12, "paths": 199}, "r²SCAN": {"forms": 7, "paths": 10, "further_tops_looked_at": 5}}, "forms": [{"form": "A", "B": {"height_A": 0.52, "neighbours_A": {"N": [1.51, 1.53, 1.53]}, "next_atom_beyond_those_A": 2.06, "Voronoi_volume_A3": 6.2, "Bader_charge_e": 1.82}, "over_the_lowest_form_eV": {"r²SCAN": 0.0}}, {"form": "B", "B": {"height_A": 0.52, "neighbours_A": {"N": [1.51, 1.53, 1.54]}, "next_atom_beyond_those_A": 2.06, "Voronoi_volume_A3": 6.2, "Bader_charge_e": 1.82}, "over_the_lowest_form_eV": {"r²SCAN": 0.0}}], "lowest_form_over_the_lowest_state_of_B_here_eV": {"r²SCAN": 0.44, "PBEsol": 0.33, "RPBE": 0.27}, "main_hops": [{"hop": 1, "between_forms": ["B", "B"], "atoms_that_move_A": [["B", 2.86]], "B_at_the_top": {"height_A": 0.19, "neighbours_A": {"N": [1.5, 1.51]}, "next_atom_beyond_those_A": 1.97, "Voronoi_volume_A3": 6.2, "Bader_charge_e": 1.38}, "top_over_its_two_ends_eV": {"r²SCAN": [0.82, 0.82]}, "top_over_the_lowest_form_eV": {"r²SCAN": 0.83}}, {"hop": 2, "between_forms": ["A", "B"], "atoms_that_move_A": [["B", 2.93]], "B_at_the_top": {"height_A": 0.18, "neighbours_A": {"N": [1.44, 1.45]}, "next_atom_beyond_those_A": 1.85, "Voronoi_volume_A3": 7.4, "Bader_charge_e": 1.68}, "top_over_its_two_ends_eV": {"r²SCAN": [1.14, 1.14]}, "top_over_the_lowest_form_eV": {"r²SCAN": 1.14}}], "lowest_route_along_[-101]": {"hops_in_a_repeat": 3, "repeat_A": {"[-101]": 2.53, "[1-21]": 4.38}, "highest_hop": 2, "migration_barrier_eV": {"r²SCAN": 1.14, "PBEsol": 1.16, "RPBE": 0.82}}, "lowest_route_along_[1-21]": {"hops_in_a_repeat": 3, "repeat_A": {"[-101]": 2.53, "[1-21]": 4.38}, "highest_hop": 2, "migration_barrier_eV": {"r²SCAN": 1.14, "PBEsol": 1.16, "RPBE": 0.82}}}], "result": {"in the perfect crystal": {"carried_in_r²SCAN_by": "B as an interstitial", "activation_energy_eV": {"r²SCAN": 0.96, "PBEsol": 0.98, "RPBE": 0.88}}, "along [-101]": {"carried_in_r²SCAN_by": "B as an interstitial", "activation_energy_eV": {"r²SCAN": 1.58, "PBEsol": 1.5, "RPBE": 1.09}}, "along [1-21]": {"carried_in_r²SCAN_by": "B as an interstitial", "activation_energy_eV": {"r²SCAN": 1.58, "PBEsol": 1.5, "RPBE": 1.09}}, "segregation_energy_eV_negative_if_bound": {"r²SCAN": -1.67, "PBEsol": -1.54, "RPBE": -1.35}, "easiest_top_over_the_lowest_state_in_the_perfect_crystal_eV": {"r²SCAN": -0.09, "PBEsol": -0.05, "RPBE": -0.26}, "easiest_direction_less_the_perfect_crystal_eV": {"r²SCAN": 0.63, "PBEsol": 0.52, "RPBE": 0.21}, "agreement": "The methods agree on the sign. In r²SCAN, PBEsol and RPBE the activation energy is higher along the interface. They span 0.42 eV, or 67% of the largest.", "with_the_segregation_energy_counted": {"about": "That difference plus the segregation energy is the change in the activation energy of the flux of B, while it's dilute and in equilibrium with the perfect crystal. A strongly bound one soon fills its sites, and then gains less.", "easiest_direction_less_the_perfect_crystal_eV": {"r²SCAN": -1.04, "PBEsol": -1.02, "RPBE": -1.14}, "agreement": "The methods agree on the sign. In r²SCAN, PBEsol and RPBE that flux has a lower activation energy along the interface. They span 0.12 eV, or 11% of the largest."}, "log10_rates": {"about": "The common logarithm of (kT/h) exp(−E/kT), per second, with that activation energy as E. The prefactor is assumed, and entropies and correlation are left out, so it may be off by a few powers of ten.", "at_100_C": {"easiest direction": {"r²SCAN": -8.4, "PBEsol": -7.4, "RPBE": -1.8, "spread": 6.6}, "perfect crystal": {"r²SCAN": -0.1, "PBEsol": -0.3, "RPBE": 1.0, "spread": 1.3}}, "at_400_C": {"easiest direction": {"r²SCAN": 1.3, "PBEsol": 1.9, "RPBE": 5.0, "spread": 3.7}, "perfect crystal": {"r²SCAN": 6.0, "PBEsol": 5.8, "RPBE": 6.6, "spread": 0.8}}}}, "structures": {"of": "B as an interstitial, at the interface, relaxed in r²SCAN", "cell_A": [[7.5849, 4.3791, 0.0], [-7.5849, 4.3791, 0.0], [0.0, 0.0, 23.9352]], "interface_at_z_A": 11.97, "symbols": "Cu Cu Cu Cu Ta Ta Ta N N N Cu Cu Cu Cu Ta Ta Ta N N N Cu Cu Cu Cu Ta Ta Ta N N N Cu Cu Cu Cu Cu Cu Cu Cu Cu Cu Cu Cu Cu Cu Cu Cu Cu Cu Cu Cu Cu Cu Cu Cu N N N Ta Ta Ta N N N Ta Ta Ta N N N Cu Cu Cu Cu Cu Cu Cu Cu Cu Cu Cu Cu Cu Cu Cu Cu Cu Cu Cu Cu Cu Cu Cu Cu N N N Ta Ta Ta N N N Ta Ta Ta N N N Cu Cu Cu Cu Cu Cu Cu Cu Cu Cu Cu Cu Cu Cu Cu Cu Cu Cu Cu Cu Cu Cu Cu Cu N N N Ta Ta Ta N N N Ta Ta Ta N N N B", "lowest_form_A": [[1.68, 2.92, 22.86], [2.97, 0.68, 22.65], [0.45, 0.78, 22.65], [-0.9, 2.92, 22.65], [-1.68, 2.92, 19.83], [3.37, 0.01, 19.83], [0.84, 1.46, 19.83], [1.68, 2.92, 20.98], [1.68, 0.0, 21.09], [-0.84, 1.46, 21.1], [-0.84, 7.3, 22.86], [0.45, 5.06, 22.65], [-2.08, 5.16, 22.65], [-3.43, 7.3, 22.65], [-4.21, 7.3, 19.83], [0.84, 4.39, 19.83], [-1.69, 5.84, 19.83], [-0.84, 7.3, 20.98], [-0.84, 4.38, 21.09], [-3.37, 5.84, 21.1], [4.21, 7.3, 22.86], [5.5, 5.06, 22.65], [2.98, 5.16, 22.65], [1.63, 7.3, 22.65], [0.85, 7.3, 19.83], [5.9, 4.39, 19.83], [3.37, 5.84, 19.83], [4.21, 7.3, 20.98], [4.21, 4.38, 21.09], [1.68, 5.84, 21.1], [2.96, 2.15, 0.82], [4.23, 0.0, 0.82], [1.69, -0.01, 0.76], [0.4, 2.18, 0.82], [-0.84, 1.44, 2.88], [-2.09, 3.62, 2.85], [0.42, 3.63, 2.85], [1.69, 1.43, 2.84], [0.44, 0.7, 4.89], [-0.84, 2.89, 4.91], [1.7, 2.88, 4.89], [2.97, 0.69, 4.88], [1.72, -0.06, 6.91], [0.42, 2.15, 6.93], [2.98, 2.14, 6.91], [4.24, -0.05, 6.92], [0.39, 3.6, 9.0], [1.68, 1.41, 8.87], [-0.83, 1.42, 9.08], [-2.1, 3.61, 9.03], [1.7, 2.86, 10.84], [3.0, 0.59, 10.7], [0.45, 0.67, 11.03], [-0.87, 2.84, 11.18], [1.77, 2.78, 12.78], [1.77, 0.17, 12.69], [-0.85, 1.47, 12.77], [-1.68, 2.94, 14.0], [3.39, -0.03, 14.1], [0.78, 1.46, 14.1], [1.68, 2.93, 15.52], [1.68, 0.0, 15.53], [-0.86, 1.47, 15.52], [3.37, 2.93, 16.94], [3.37, 0.01, 16.94], [0.84, 1.47, 16.94], [1.68, 2.93, 18.34], [1.68, 0.0, 18.35], [-0.85, 1.46, 18.35], [0.43, 6.53, 0.82], [1.7, 4.38, 0.82], [-0.84, 4.37, 0.76], [-2.12, 6.56, 0.82], [-3.36, 5.81, 2.86], [-4.62, 8.0, 2.84], [-2.09, 8.01, 2.85], [-0.83, 5.81, 2.85], [-2.09, 5.08, 4.9], [-3.34, 7.26, 4.89], [-0.81, 7.27, 4.9], [0.44, 5.07, 4.91], [-0.84, 4.34, 6.96], [-2.05, 6.54, 6.93], [0.47, 6.51, 6.98], [1.7, 4.32, 6.96], [-2.05, 7.98, 9.0], [-0.79, 5.78, 9.03], [-3.28, 5.8, 8.92], [-4.59, 7.98, 8.97], [-0.8, 7.23, 10.96], [0.47, 4.99, 11.16], [-2.06, 5.07, 11.11], [-3.33, 7.22, 11.0], [-0.85, 7.32, 12.84], [-0.86, 4.39, 12.72], [-3.55, 5.86, 12.7], [-4.18, 7.36, 14.11], [0.84, 4.38, 14.0], [-1.7, 5.85, 14.01], [-0.84, 7.3, 15.5], [-0.84, 4.4, 15.48], [-3.37, 5.85, 15.53], [0.84, 7.3, 16.92], [0.84, 4.39, 16.92], [-1.68, 5.85, 16.92], [-0.84, 7.3, 18.34], [-0.84, 4.38, 18.34], [-3.37, 5.84, 18.35], [5.49, 6.53, 0.82], [6.76, 4.38, 0.82], [4.22, 4.36, 0.76], [2.93, 6.56, 0.82], [1.7, 5.81, 2.87], [0.44, 8.0, 2.85], [2.96, 8.0, 2.85], [4.22, 5.8, 2.85], [2.97, 5.05, 4.9], [1.71, 7.25, 4.9], [4.23, 7.25, 4.9], [5.5, 5.07, 4.92], [4.25, 4.32, 6.95], [2.97, 6.47, 6.94], [5.5, 6.52, 6.98], [6.78, 4.35, 6.97], [2.97, 7.87, 8.9], [4.26, 5.74, 9.04], [1.72, 5.73, 9.09], [0.48, 7.97, 9.0], [4.22, 7.24, 10.97], [5.53, 5.0, 11.19], [3.02, 5.04, 11.18], [1.69, 7.2, 11.12], [4.2, 7.33, 12.85], [4.21, 4.39, 12.76], [1.68, 5.86, 12.73], [0.84, 7.32, 14.01], [5.9, 4.38, 14.0], [3.35, 5.85, 14.0], [4.22, 7.3, 15.52], [4.22, 4.4, 15.52], [1.67, 5.85, 15.48], [5.9, 7.31, 16.93], [5.9, 4.39, 16.93], [3.37, 5.85, 16.93], [4.21, 7.3, 18.34], [4.21, 4.39, 18.35], [1.68, 5.84, 18.34], [2.52, 1.5, 12.49]], "top_of_the_easiest_route_A": [[1.68, 2.92, 22.86], [2.97, 0.68, 22.65], [0.45, 0.78, 22.65], [-0.9, 2.92, 22.65], [-1.68, 2.92, 19.83], [3.37, 0.01, 19.83], [0.84, 1.46, 19.83], [1.68, 2.92, 20.98], [1.68, 0.0, 21.09], [-0.84, 1.46, 21.1], [-0.84, 7.3, 22.86], [0.45, 5.06, 22.65], [-2.08, 5.16, 22.65], [-3.43, 7.3, 22.65], [-4.21, 7.3, 19.83], [0.84, 4.39, 19.83], [-1.69, 5.84, 19.83], [-0.84, 7.3, 20.98], [-0.84, 4.38, 21.09], [-3.37, 5.84, 21.1], [4.21, 7.3, 22.86], [5.5, 5.06, 22.65], [2.98, 5.16, 22.65], [1.63, 7.3, 22.65], [0.85, 7.3, 19.83], [5.9, 4.39, 19.83], [3.37, 5.84, 19.83], [4.21, 7.3, 20.98], [4.21, 4.38, 21.09], [1.68, 5.84, 21.1], [2.97, 2.17, 0.81], [4.24, 0.02, 0.82], [1.7, 0.0, 0.75], [0.41, 2.2, 0.82], [-0.81, 1.47, 2.87], [-2.07, 3.65, 2.84], [0.44, 3.67, 2.85], [1.72, 1.47, 2.83], [0.51, 0.77, 4.87], [-0.79, 2.93, 4.92], [1.73, 2.94, 4.88], [3.0, 0.74, 4.88], [1.79, 0.03, 6.96], [0.51, 2.24, 6.98], [3.02, 2.2, 6.89], [4.28, -0.06, 6.88], [0.43, 3.71, 9.06], [1.82, 1.5, 9.02], [-0.69, 1.52, 9.08], [-2.03, 3.62, 9.02], [1.85, 2.98, 10.97], [3.11, 0.76, 11.05], [0.57, 0.83, 11.18], [-0.79, 2.96, 11.19], [1.69, 2.92, 12.88], [1.69, 0.02, 12.75], [-0.86, 1.45, 12.74], [-1.7, 2.92, 13.99], [3.36, 0.01, 14.02], [0.83, 1.45, 14.01], [1.65, 2.92, 15.55], [1.69, -0.0, 15.5], [-0.85, 1.46, 15.5], [3.36, 2.92, 16.97], [3.36, -0.0, 16.93], [0.83, 1.46, 16.93], [1.67, 2.92, 18.35], [1.68, 0.0, 18.34], [-0.85, 1.46, 18.34], [0.44, 6.55, 0.82], [1.71, 4.4, 0.82], [-0.83, 4.38, 0.75], [-2.12, 6.58, 0.81], [-3.34, 5.84, 2.85], [-4.6, 8.04, 2.83], [-2.08, 8.05, 2.83], [-0.82, 5.84, 2.83], [-2.07, 5.11, 4.87], [-3.32, 7.32, 4.85], [-0.79, 7.32, 4.87], [0.43, 5.14, 4.88], [-0.81, 4.4, 6.96], [-2.04, 6.58, 6.87], [0.47, 6.62, 6.98], [1.66, 4.45, 6.87], [-1.83, 8.13, 8.75], [-0.77, 5.87, 9.01], [-3.28, 5.69, 8.81], [-4.75, 8.15, 8.77], [-0.82, 7.35, 10.95], [0.52, 5.12, 11.19], [-1.99, 5.15, 11.03], [-3.28, 7.41, 10.3], [-0.86, 7.3, 12.85], [-0.86, 4.4, 12.74], [-3.39, 5.98, 12.77], [-4.29, 7.3, 14.2], [0.83, 4.39, 14.01], [-1.68, 5.84, 14.05], [-0.84, 7.3, 15.52], [-0.85, 4.38, 15.5], [-3.38, 5.83, 15.54], [0.84, 7.3, 16.92], [0.83, 4.38, 16.93], [-1.69, 5.84, 16.93], [-0.84, 7.3, 18.34], [-0.85, 4.38, 18.34], [-3.37, 5.84, 18.36], [5.5, 6.55, 0.82], [6.78, 4.4, 0.82], [4.23, 4.38, 0.75], [2.94, 6.58, 0.82], [1.71, 5.85, 2.87], [0.47, 8.04, 2.84], [2.98, 8.04, 2.85], [4.24, 5.83, 2.83], [2.99, 5.12, 4.88], [1.73, 7.31, 4.92], [4.26, 7.27, 4.88], [5.53, 5.12, 4.88], [4.28, 4.39, 6.88], [3.0, 6.55, 6.98], [5.56, 6.55, 6.98], [6.9, 4.45, 6.85], [3.02, 8.0, 9.03], [4.3, 5.78, 9.03], [1.72, 5.9, 9.11], [0.57, 8.11, 9.05], [4.28, 7.31, 10.98], [5.64, 5.14, 11.07], [3.05, 5.16, 11.12], [1.7, 7.35, 11.2], [4.2, 7.3, 12.85], [4.2, 4.22, 12.77], [1.7, 5.83, 12.75], [0.85, 7.3, 14.01], [5.91, 4.38, 14.05], [3.37, 5.82, 14.03], [4.2, 7.3, 15.5], [4.21, 4.39, 15.55], [1.69, 5.84, 15.5], [5.89, 7.3, 16.92], [5.9, 4.38, 16.93], [3.36, 5.84, 16.93], [4.21, 7.3, 18.34], [4.21, 4.39, 18.36], [1.68, 5.84, 18.35], [4.25, 2.9, 12.15]]}, "run_times": ["search for forms and paths on the learned potential PET-MAD, 21 runs (108 to 148 atoms): 2 to 1,414 s each on 8 vCPUs (AMD EPYC, Intel Xeon).", "search for forms and paths on the learned potential PET-MAD, 2 runs (147 to 148 atoms): 2 to 1,431 s each on 16 vCPUs (AMD EPYC, Intel Xeon).", "force constants on the learned potential PET-MAD, from which DFT's optimiser starts, 12 runs (147 to 148 atoms): 59 to 167 s each on 8 vCPUs (AMD EPYC, Intel Xeon).", "r²SCAN relaxations of forms, paths and saddles in the DFT code, 16 runs (147 to 148 atoms): 11 to 94 s each on one H100.", "r²SCAN single point, with a search for lower electronic states, in the DFT code, 10 runs (108 to 148 atoms): 36 to 69 s each on one H100.", "PBEsol stresses of the perfect crystal, for its lattice, in the DFT code (1 atoms): 4 s on 16 vCPUs (AMD EPYC).", "PBEsol single point, with a search for lower electronic states, in the DFT code, 9 runs (108 to 148 atoms): 25 to 36 s each on one H100.", "RPBE stresses of the perfect crystal, for its lattice, in the DFT code (1 atoms): 5 s on 16 vCPUs (AMD EPYC).", "RPBE single point, with a search for lower electronic states, in the DFT code, 9 runs (108 to 148 atoms): 26 to 38 s each on one H100.", "r²SCAN single point, with a search for lower electronic states, in the DFT code (147 atoms): 881 s on 16 vCPUs (AMD EPYC).", "PBEsol single point, with a search for lower electronic states, in the DFT code (147 atoms): 477 s on 16 vCPUs (AMD EPYC).", "RPBE single point, with a search for lower electronic states, in the DFT code (147 atoms): 590 s on 16 vCPUs (AMD EPYC).", "r²SCAN relaxations of forms, paths and saddles in the DFT code, 3 runs (108 to 109 atoms): 362 to 782 s each on 8 vCPUs (AMD EPYC 9755, Intel Xeon)."]}